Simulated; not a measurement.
{"property": "nucleation of a metal on a surface: a small cluster, flat against heaped", "metal": "Mo", "atoms": 4, "substrate": "α-cristobalite SiO₂(101) with 4.9 Si–CH₃ per nm²", "series": ["Mo clusters on α-cristobalite SiO₂(101) with 4.9 Si–CH₃ per nm², by the number of atoms", "Clusters of 4 atoms on α-cristobalite SiO₂(101) with 4.9 Si–CH₃ per nm², by the metal", "Clusters of 4 Mo atoms, by the substrate"], "slab": "The slab was cut from the bulk crystal, with two sheets of tetrahedra. Its lowest layers are held at the bulk's places, and their cut bonds are capped with H. Its top was annealed with the learned potential PET-MAD-S 1.6, and r²SCAN+rVV10 then chose among several forms. Its cell has 128 atoms.", "method": "Plane-wave PAW DFT, with a dipole correction, a 2×2 k-mesh and 0.03 eV of Gaussian smearing, from which the energies are extrapolated to none. r²SCAN+rVV10 (cutoff 570 eV) chose the structures. PBEsol (510 eV) and rev-vdW-DF2 (510 eV) relaxed those again wherever they give a value, with no wider search. All are on r²SCAN+rVV10's lattice. HSE06+D3(BJ) (510 eV) gives single points on r²SCAN+rVV10's structures. In the DFT code each final energy had a search for lower electronic states with collinear spins, which doesn't try every magnetic order. There is no spin–orbit, zero-point or thermal term, and no vibrations were calculated. The free atom is in each method's lowest state, which needn't be the real atom's.", "search": "The learned potentials PET-MAD-S v1.6.0 and PET-OMat-S v1.0.0 (with D3) and a third one relaxed 490 random, grown and altered starts, and any that split or came within 4.3 Å of its periodic image was dropped. r²SCAN+rVV10 at 450 eV on a 1×1 k-mesh shifted off Γ began to relax 17 of their low structures, and went on with 7, of which 3 had the full settings. A potential also chose some of the relaxations' steps, but every structure here ends on DFT's own forces (at most 0.06 eV/Å, or 0.08 in the other relaxed methods).", "definitions": "A cluster is heaped if an atom sits on top of others, or stands over 1.2 Å above one and clearly further from the slab, so an upright one counts. Any other is called flat, and can be tilted, puckered or even three-dimensional. Either may be a saddle. One under which a bond of the slab has parted counts apart, as reacted. Reactions, alloying and defects weren't searched for. But for their difference, the energies are of the lower of flat and heaped, and a positive binding is a gain.", "known_errors": "This method missed our own marks against measurements. In r²SCAN+rVV10, dimers' binding on metals had a median error of 47% (0.09 eV; always guessing the measured median gives 34%), too strong in 6 of 14, with the right sign in 10 of 11 changes over 0.1 eV. Lone atoms' binding, nearly all on metals, had a median error of 26% (0.53 eV; always guessing the measured median gives 15%), too strong in 21 of 26, with the right sign in 48 of 62 changes over 0.1 eV. Whether the flat cluster of six is the lower gave the observed wetting in 50 of 59 pairs, and wrongly said 'wets' in 9 and 'does not wet' in 0, while guessing that metals alone are wetted gets 50. No nitride, silica or passivated face was among these. A search of twice the effort from another seed, on 25 random pairs of this sort, ended over 0.1 eV lower for 8 of 129 structures and as much higher for 1 (by at most 1.2 eV, or 11% of that one's binding against free atoms). It found 6 forms that the first hadn't, and missed 3. With a denser mesh (and a metal one layer thicker) or a wider sheet, the binding per atom of 12 clusters of four against free atoms moved by at most 0.09 eV (2%). Heaped less flat moved by at most 0.11 eV (10% of its mean size), but for one case whose new search missed the lowest heap, by 2.0 eV.", "doubts": ["Some of these results are doubtful; see the notes after them."], "energies_eV": {"heaped less flat, for the whole cluster (positive if flat is lower)": {"r²SCAN+rVV10": -0.67, "HSE06+D3(BJ)": -0.39}, "binding per atom, against lone adatoms": {"r²SCAN+rVV10": 1.98, "PBEsol": 3.26, "rev-vdW-DF2": 2.95, "HSE06+D3(BJ)": 1.66}, "binding of the last atom, against a lone adatom": {"r²SCAN+rVV10": 3.5, "PBEsol": 5.19, "rev-vdW-DF2": 4.73}, "energy per atom over the bulk metal": {"r²SCAN+rVV10": 3.77, "PBEsol": 3.73, "rev-vdW-DF2": 3.59}, "binding per atom, against free atoms": {"r²SCAN+rVV10": 2.22, "PBEsol": 3.39, "rev-vdW-DF2": 3.17, "HSE06+D3(BJ)": 2.04}, "binding against two clusters, of 2 and 2 atoms": {"r²SCAN+rVV10": 2.72, "PBEsol": 3.68, "rev-vdW-DF2": 3.05, "HSE06+D3(BJ)": 2.01}}, "agreement_on_the_sign": {"heaped less flat, for the whole cluster (positive if flat is lower)": "all 2 methods agree", "binding per atom, against lone adatoms": "all 4 methods agree"}, "changes_of_form": ["In PBEsol the flat cluster became heaped.", "In rev-vdW-DF2 the flat cluster became heaped."], "structures_in_r²SCAN+rVV10": {"surface_cell_ang": [[12.86, 0.0], [-2.05, 12.69]], "flat": {"shape": "planar", "raised_atoms": 0, "distances_between_neighbours_ang": [2.26, 2.26, 2.28, 2.29, 2.77], "each_atom's_nearest_in_the_slab_ang": ["H 2.25, H 2.26, C 2.66", "H 2.31, H 2.41, C 2.80", "H 2.68", "H 2.70, H 3.03"], "heights_over_the_clean_slab's_highest_atom_but_H_ang": [1.65, 1.98, 1.83, 1.25], "largest_move_of_a_slab_atom_but_H_ang": 0.28, "bader_charge_e": 0.22, "atoms'_Hirshfeld_moments_muB": [1.6, 1.7, -1.6, -1.7], "moment_of_the_cell_muB": 0.0, "highest_filled_and_lowest_empty_level_on_the_mesh_from_the_vacuum_eV": [-3.51, -2.76], "binding_within_the_cluster_lifted_off_and_frozen_eV": 7.46, "binding_of_that_frozen_cluster_to_the_slab_eV": 0.74, "distance_to_its_periodic_image_ang": 9.6, "atoms_from_its_middle_ang": ["Mo 1.22 0.67 -0.03", "Mo -1.21 -0.62 0.31", "Mo 0.84 -1.57 0.15", "Mo -0.85 1.52 -0.43"], "nearest_slab_atoms_ang": ["H 1.75 1.64 -1.99", "H 2.85 0.24 -1.53", "H -1.92 -2.05 -1.36", "H -3.21 -0.80 -1.04", "C 2.71 1.11 -2.19", "H 0.64 -3.98 -1.00", "H -2.06 3.61 -1.62", "C -2.90 -1.65 -1.67", "H -0.49 4.43 -1.67", "H 3.53 1.81 -2.05", "C -1.42 4.28 -2.21"]}, "heaped": {"shape": "planar", "raised_atoms": 2, "distances_between_neighbours_ang": [2.16, 2.19, 2.25, 2.25, 2.96, 3.0], "each_atom's_nearest_in_the_slab_ang": ["O 2.34, H 2.53", "H 3.38", "H 3.14, H 3.44", "H 2.39, O 2.42"], "heights_over_the_clean_slab's_highest_atom_but_H_ang": [0.07, 2.32, 2.19, 0.28], "largest_move_of_a_slab_atom_but_H_ang": 0.53, "bader_charge_e": 0.21, "atoms'_Hirshfeld_moments_muB": [0.0, 0.0, 0.0, 0.0], "moment_of_the_cell_muB": 0.0, "highest_filled_and_lowest_empty_level_on_the_mesh_from_the_vacuum_eV": [-3.29, -2.16], "binding_within_the_cluster_lifted_off_and_frozen_eV": 7.36, "binding_of_that_frozen_cluster_to_the_slab_eV": 1.51, "distance_to_its_periodic_image_ang": 10.8, "atoms_from_its_middle_ang": ["Mo 0.89 -0.53 -1.14", "Mo 0.82 -0.63 1.10", "Mo -0.51 1.07 0.97", "Mo -1.20 0.09 -0.93"], "nearest_slab_atoms_ang": ["O 1.25 -2.08 -2.86", "H -3.15 -1.29 -0.95", "O -2.30 0.94 -2.91", "H 1.82 1.82 -1.00", "O 2.36 0.17 -3.44", "C -3.98 -0.65 -1.31", "H -4.16 0.11 -0.55", "C 1.61 2.47 -1.87", "Si 1.54 1.60 -3.49", "Si -3.70 0.05 -2.99", "Si 2.24 -1.36 -3.97", "Si -0.04 -3.13 -2.92", "H -0.63 -3.38 -0.54", "H 4.26 -0.48 -1.47"]}}, "states_in_HSE06+D3(BJ)": {"flat": {"moment_of_the_cell_muB": 0.0, "highest_filled_and_lowest_empty_level_on_the_mesh_from_the_vacuum_eV": [-3.58, -2.41]}, "heaped": {"moment_of_the_cell_muB": 0.0, "highest_filled_and_lowest_empty_level_on_the_mesh_from_the_vacuum_eV": [-3.36, -1.85]}, "clean slab": {"band_edges_from_the_vacuum_on_a_2x2_mesh_through_Gamma_eV": [-8.12, -0.72]}, "D3's_part_of_heaped_less_flat_which_can_jump_with_coordination_eV": -0.24}, "lone_adatom": {"binding_against_the_free_atom_eV": {"r²SCAN+rVV10": 0.24, "PBEsol": 0.12, "rev-vdW-DF2": 0.23, "HSE06+D3(BJ)": 0.38}, "in_r²SCAN+rVV10": {"each_atom's_nearest_in_the_slab_ang": ["H 2.89, H 2.95, O 3.03, H 3.07, H 3.27"], "heights_over_the_clean_slab's_highest_atom_but_H_ang": [1.1], "largest_move_of_a_slab_atom_but_H_ang": 0.1, "bader_charge_e": 0.09, "atoms'_Hirshfeld_moments_muB": [5.6], "moment_of_the_cell_muB": 6.0, "highest_filled_and_lowest_empty_level_on_the_mesh_from_the_vacuum_eV": [-4.26, -1.3]}}, "free_atom's_unpaired_electrons": {"r²SCAN+rVV10": 6.0, "PBEsol": 6.0, "rev-vdW-DF2": 6.0, "HSE06+D3(BJ)": 6.0}, "bulk_metal_cohesive_energy_eV": {"r²SCAN+rVV10": 5.99, "PBEsol": 7.12, "rev-vdW-DF2": 6.76}, "clean_slab_in_r²SCAN+rVV10": {"band_edges_from_the_vacuum_on_a_2x2_mesh_through_Gamma_eV": [-7.33, -0.64]}, "other_runs": "Those of the lone adatom, the clean slab and the other references are in this pair's record of two atoms, and each smaller cluster's in its own.", "notes_on_the_results": {"doubts": ["With 1, 2 and 3 Mo a reacted structure lies lower in r²SCAN+rVV10, so the intact ones that the energies use are only metastable."]}, "run_times": ["relaxations with a learned potential, and not DFT, 5 runs (132 atoms): 1 to 13 s each on one shared H100.", "search for a cluster's structures on the learned potential PET-MAD-S v1.6.0 (132 atoms): 1,444 s on 8 vCPUs (AMD EPYC).", "search for a cluster's structures on the learned potential PET-OMat-S v1.0.0 (132 atoms): 1,358 s on 8 vCPUs (AMD EPYC).", "r²SCAN+rVV10 points of a first look at a cluster, in the DFT code, 11 runs (132 atoms): 286 to 1,516 s each on 8 vCPUs (AMD EPYC, AMD EPYC 9755, Intel Xeon).", "r²SCAN+rVV10 points of a first look at a cluster (first steps chosen on PET-MAD-S v1.6.0, corrected to them), in the DFT code, 2 runs (132 atoms): 608 to 1,041 s each on 8 vCPUs (AMD EPYC 9755, Intel Xeon).", "r²SCAN+rVV10 points of a first look at a cluster (first steps chosen on PET-OMat-S v1.0.0, corrected to them), in the DFT code, 4 runs (132 atoms): 351 to 544 s each on 8 vCPUs (AMD EPYC, AMD EPYC 9755, Intel Xeon).", "r²SCAN+rVV10 points that relax a cluster, in the DFT code, 7 runs (132 atoms): 88 to 759 s each on 8 vCPUs (AMD EPYC, AMD EPYC 9755, Intel Xeon).", "r²SCAN+rVV10 points that relax a cluster, with the search for lower states, in the DFT code, 3 runs (132 atoms): 338 to 1,930 s each on 16 vCPUs (AMD EPYC, AMD EPYC 9755, Intel Xeon 6975P-C).", "PBEsol points that relax a cluster, with the search for lower states, in the DFT code, 4 runs (132 atoms): 305 to 1,886 s each on 16 vCPUs (AMD EPYC, Intel Xeon, Intel Xeon 6975P-C).", "rev-vdW-DF2 points that relax a cluster, with the search for lower states, in the DFT code, 3 runs (132 atoms): 290 to 2,370 s each on 16 vCPUs (Intel Xeon).", "HSE06+D3(BJ) single point of a cluster on its slab, with the search for lower states, in the DFT code (132 atoms): 16,314 s on 32 vCPUs (Intel Xeon).", "r²SCAN+rVV10 single points of a cluster lifted off its slab, with the search for lower states, in the DFT code, 2 runs (4 atoms): 324 to 524 s each on 8 vCPUs (AMD EPYC, Intel Xeon).", "HSE06+D3(BJ) single point of a cluster on its slab, with the search for lower states, in the DFT code (132 atoms): 252 s on one H100."]}